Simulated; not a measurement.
{"formula": "Sc2CoCu2", "space_group": "I4/mmm", "property": "plasma frequency and Fermi velocity", "method": {"name": "r²SCAN", "program": "The DFT code and BoltzTraP2 26.3.1", "known_error": "In our tests on 28 metals, its plasma frequencies missed the measured ones by 13% in the median and were mostly too high, most of all in the magnets Fe and FeSn, at 1.7 and 2.6 times the measured."}, "notes": ["BoltzTraP2 interpolated the bands from 638 irreducible k-points. The sums over the Fermi surface are at 300 K, without spin–orbit coupling. The plasma frequency is Drude's, unscreened. All electrons are taken to have one mean free path λ, which isn't calculated. Correlations that make electrons heavier are left out.", "These are the figures of the magnetic order that is given, and can change much with that order.", "The remaining notes are on the crystal's structure and ground state.", "r²SCAN can give a metal moments that are too large, or that the real one lacks, and can choose the wrong order."], "caution": "The crystal's structure or ground state is in some doubt; see the notes after the results.", "values": {"plasma_frequency_eV": 3.91, "rms_fermi_velocity_1e5_m_per_s": 4.87, "resistivity_times_mean_free_path_1e-16_ohm_m2": 16.4, "lowest_plasma_frequency_eV": 3.01, "highest_plasma_frequency_eV": 4.29, "resistivity_times_mean_free_path_along_best_axis_1e-16_ohm_m2": 14.0, "resistivity_times_mean_free_path_along_worst_axis_1e-16_ohm_m2": 24.8, "spin_polarisation_of_current_percent": 26}, "structure": {"cell": {"a": 3.199, "c": 14.799}, "sites": [["Sc", "4e", 0, 0, 0.3974], ["Co", "2a", 0, 0, 0], ["Cu", "4e", 0, 0, 0.21]], "relaxed_in": "r²SCAN", "starting_structure": "a guess, made by putting other elements into another crystal's structure, and relaxing or resizing it with learned potentials"}, "ground_state": {"method": "r²SCAN", "program": "dft", "energy_above_hull_meV_per_atom": 0, "magnetic_order": "ferromagnetic", "kind_of_order_is_decided_in_this_method": false}, "notes_on_the_results": {"notes": ["The plasma frequency is 4.29 eV in the ab plane and 3.01 along c, with a root mean square of 3.91.", "The resistivity times λ is 14.0 × 10⁻¹⁶ Ω m² in the ab plane and 24.8 along c, with a harmonic mean of 16.4.", "The mean plasma frequency is 3.11 eV for the majority spin and 2.37 eV for the minority spin, which add in squares. In these sums the two spins have 0.21 and 0.16 states per eV and atom, with root-mean-square velocities of 5.11 and 4.53 × 10⁵ m/s. With one relaxation time, the current's spin polarisation is 26%, in favour of the majority spin.", "The remaining notes are on the crystal's structure and ground state.", "The magnetic order is undecided, since the lowest states are too close to rank with confidence."]}, "run_times": {"this_property": ["r²SCAN single point with band energies (5 atoms, 1,152 k-points, bands at 108 k-points, spin-polarised): 23 s on 4 vCPUs (AMD EPYC).", "r²SCAN single point with band energies, 4 runs (5 atoms, 1,152 k-points, spin-polarised): from 14 s (bands at 244 k-points) to 22 s (bands at 638 k-points) on 16 vCPUs (AMD EPYC), summing to 69 s.", "BoltzTraP2, band interpolation and Boltzmann transport, 3 runs (5 atoms, 6 bands): from 8 s (108 irreducible k-points) to 10 s (638 irreducible k-points) on 4 vCPUs (Intel Xeon), summing to 27 s.", "Together these used 22 vCPU-minutes."]}}